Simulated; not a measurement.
{"formula": "AcSeF", "space_group": "P6_3/mmc", "property": "elastic stiffness", "method": {"name": "r²SCAN, from the stresses under strains of about 1% with the atoms relaxed, at 0 K", "program": "dft", "known_error": "In our tests of r²SCAN on semiconductors and insulators without moments, the bulk modulus was typically 6% from the measured one (167 crystals), and the shear modulus 4%, mostly too high (57)."}, "notes": ["The constants are the independent ones, in Voigt's notation, with x along a and y in the plane of a and b.", "The first three moduli are a polycrystal's, as Hill's means of Reuss's and Voigt's bounds, and they give the sound speeds and the Debye temperature. The hydrostatic bulk modulus is a single crystal's, in the limit of zero pressure. The minimum conductivity is Cahill's estimate of what vibrations alone would carry in the same solid fully disordered, at high temperature, and isn't the crystal's.", "An elastically stable crystal can still have unstable vibrations.", "The values leave out spin–orbit coupling.", "The remaining notes are on the crystal's structure and ground state.", "The gap in r²SCAN is typically 20 to 30% too narrow, by our tests.", "With spin–orbit coupling a gap in r²SCAN is usually too narrow, so it needn't be nearer the real one than the gap without."], "caution": "The crystal's structure or ground state is in some doubt; see the notes after the results.", "values": {"bulk_modulus_GPa": 78.2, "shear_modulus_GPa": 43.1, "young_modulus_GPa": 109, "poisson_ratio": 0.27, "elastically_stable": true, "elastic_constants_GPa": {"C11": 157, "C12": 71.9, "C13": 40.8, "C33": 107, "C44": 42.8}, "density_g_per_cm3": 7.73, "hydrostatic_bulk_modulus_GPa": 75.6, "bulk_modulus_bounds_GPa": [75.6, 80.8], "shear_modulus_bounds_GPa": [42.8, 43.4], "universal_anisotropy_index": 0.14, "bulk_over_shear_modulus": 1.82, "young_moduli_along_x_y_z_GPa": [119, 119, 92.6], "linear_compressibilities_along_x_y_z_per_TPa": [3.14, 3.14, 6.94], "longitudinal_sound_speed_km_per_s": 4.19, "transverse_sound_speed_km_per_s": 2.36, "mean_sound_speed_km_per_s": 2.63, "debye_temperature_K": 274, "minimum_lattice_thermal_conductivity_W_per_m_K": 0.61}, "structure": {"cell": {"a": 4.372, "c": 8.435}, "sites": [["Ac", "2c", "1/3", "2/3", 0.25], ["Se", "2a", 0, 0, 0], ["F", "2d", "1/3", "2/3", 0.75]], "relaxed_in": "r²SCAN", "starting_structure": "a guess, made by putting other elements into another crystal's structure, and relaxing or resizing it with learned potentials"}, "ground_state": {"method": "r²SCAN", "program": "dft", "energy_above_hull_meV_per_atom": 0, "magnetic_order": "none"}, "notes_on_the_results": {"notes": ["The remaining notes are on the crystal's structure and ground state.", "Learned potentials relaxed some other structures of this formula and put them higher, and DFT didn't calculate them, so one may still be lower."]}, "run_times": {"this_property": ["r²SCAN relaxation in a fixed cell for the elastic constants, 2 runs (6 atoms, 196 k-points, 1 step): 15 to 16 s each on 4 vCPUs (Intel Xeon).", "r²SCAN relaxation in a fixed cell for the elastic constants, 2 runs (6 atoms, 196 k-points, 4 steps): 14 to 21 s each on 16 vCPUs (Intel Xeon).", "Together these used 11 vCPU-minutes."]}}